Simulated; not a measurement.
{"formula": "LaCmO2Cl2", "space_group": "P4mm", "property": "Bader charges", "method": {"name": "r²SCAN, with Bader's analysis of the density", "program": "our DFT code", "known_error": "In our tests on over 100 crystals, our DFT code's and VASP's mean charges of an element differed by 0.01 e in the median, and by about 0.3 e at most, in perchlorates, where our DFT code's match a calculation with all the electrons."}, "notes": ["A Bader charge is not an oxidation state: in a salt it's usually smaller, and in an alloy it also counts how the atoms share the space.", "Our own script averages the atoms' charges, and gives any maximum of the density on a bond between two like atoms of a non-metal or metalloid to those atoms.", "The values leave out spin–orbit coupling.", "The remaining notes are on the crystal's structure and ground state.", "Nearly all the compounds of Cm from which the hull is built are copies of like elements' compounds, so a missing competing phase is likelier than usual.", "The gap in r²SCAN is typically 20 to 30% too narrow, by our tests.", "With spin–orbit coupling a gap in r²SCAN is usually too narrow, so it needn't be nearer the real one than the gap without.", "r²SCAN can choose the wrong magnetic order, or give one to a crystal that really has none."], "structure": {"cell": {"a": 4.056, "c": 6.883}, "sites": [["La", "1a", 0, 0, 0], ["Cm", "1b", 0.5, 0.5, 0.3493], ["O", "2c", 0.5, 0, 0.1802], ["Cl", "1a", 0, 0, 0.5419], ["Cl", "1b", 0.5, 0.5, 0.8026]], "relaxed_in": "r²SCAN", "starting_structure": "a guess, made by putting other elements into another crystal's structure, with its cell estimated from like compounds, by learned potentials and a fit to DFT's volumes"}, "values": {"mean_charges_e": {"La": 2.13, "Cm": 2.1, "O": -1.33, "Cl": -0.78}, "mean_basin_volumes_Å3": {"La": 18.7, "Cm": 18.0, "O": 12.4, "Cl": 25.9}}, "ground_state": {"method": "r²SCAN", "program": "our DFT code", "energy_above_hull_meV_per_atom": 7, "magnetic_order": "antiferromagnetic"}, "run_times": {"this_property": ["Our DFT code, r²SCAN single point with Bader charges (12 atoms, 192 k-points, spin-polarised): 1.7 min on 4 vCPUs (Intel Xeon)."]}}